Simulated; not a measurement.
{"material": "amorphous Si₆₉Ta₂₁Ti₁₀ oxynitride with 29% N", "family": "silicate, aluminate and oxynitride glasses", "design": {"Al": 0, "Mg": 0, "Sr": 0, "La": 0, "Y": 0, "Sc": 0, "Ta": 21, "Ti": 10, "nitrogen": 29}, "nominal_atomic_percent": {"Si": 24.31, "Ta": 7.4, "Ti": 3.52, "O": 45.99, "N": 18.78}, "method": "One small cell of this glass, which a learned potential quenched from the melt. r²SCAN in the DFT code relaxed the atoms without spin, in a cell whose volume the potential had set, and HSE06 was run on the result. A gap lies between a cell's highest filled and lowest empty levels at Γ, so tail and defect states count. The formation energy is from the elements' crystals and O₂ and N₂ molecules, with no correction. The quench is many orders of magnitude faster than any real melt's, and the glass has no hydrogen or pores, so a deposited film may be denser or lighter. This composition may crystallise, unmix or lose nitrogen when it is really melted.", "check_against_measurements": "None of these values has been checked against measurements.", "atoms_in_the_cell": {"N": 14, "O": 36, "Si": 18, "Ta": 6, "Ti": 3}, "shows_crystalline_order": false, "formation_energy_ev_per_atom": -2.34, "r2scan_gap_ev": 2.185, "hse06_gap_ev": 3.185, "relaxation": {"converged": true, "steps": 9, "energy_change_ev": -0.224, "largest_force_left_ev_per_angstrom": 0.053}, "structure_from_the_learned_potential": {"cubic_cell_side_angstrom": 10.233, "positions_angstrom": {"N": [[0.321, 5.503, 9.139], [0.602, 8.082, 9.238], [0.582, 2.248, 2.653], [8.286, 5.082, 10.188], [2.905, 1.232, 2.322], [7.456, 5.209, 2.924], [5.7, 0.465, 4.994], [3.452, 9.671, 0.178], [3.48, 2.263, 9.798], [8.577, 1.501, 1.15], [1.984, 0.196, 7.658], [4.991, 6.54, 7.313], [5.277, 3.687, 8.156], [1.406, 0.342, 4.645]], "O": [[1.116, 5.96, 2.834], [6.297, 1.834, 2.453], [4.57, 9.407, 2.73], [6.734, 9.834, 0.99], [2.681, 6.446, 0.796], [2.547, 2.93, 4.526], [8.826, 3.511, 7.898], [0.195, 8.0, 4.19], [5.149, 3.296, 4.326], [7.678, 3.623, 5.043], [0.189, 9.169, 6.667], [7.969, 7.219, 8.336], [2.482, 7.733, 7.645], [6.751, 8.544, 3.626], [6.792, 8.986, 6.714], [8.886, 1.018, 8.72], [2.977, 5.183, 8.308], [8.422, 1.426, 3.895], [8.743, 7.758, 1.092], [3.542, 5.111, 3.23], [0.015, 3.005, 9.959], [6.12, 6.984, 1.096], [4.429, 8.217, 5.069], [10.063, 1.641, 6.473], [9.835, 9.933, 2.664], [9.605, 5.513, 4.714], [0.852, 0.802, 0.115], [2.143, 4.061, 1.273], [7.365, 1.449, 6.661], [5.082, 0.374, 7.774], [1.889, 6.444, 5.341], [6.166, 1.873, 10.018], [7.274, 6.208, 5.537], [2.047, 8.92, 2.528], [5.311, 4.11, 0.701], [3.848, 4.883, 5.887]], "Si": [[5.345, 9.241, 4.132], [8.755, 1.961, 7.38], [6.892, 1.22, 1.069], [1.243, 8.86, 7.883], [5.058, 3.06, 9.664], [1.866, 1.713, 3.649], [9.427, 1.288, 2.644], [8.011, 5.137, 4.525], [2.414, 5.423, 2.072], [3.746, 4.039, 4.464], [9.632, 1.457, 10.081], [0.821, 9.312, 3.519], [0.876, 0.406, 6.285], [3.26, 9.82, 1.866], [4.425, 4.902, 7.524], [0.62, 6.443, 4.308], [6.211, 0.242, 6.614], [9.415, 4.233, 9.253]], "Ta": [[6.798, 5.227, 1.218], [3.545, 0.5, 8.909], [1.962, 2.227, 0.912], [1.968, 6.469, 9.263], [9.215, 6.995, 9.668], [6.67, 2.122, 4.308]], "Ti": [[7.136, 8.314, 1.848], [3.513, 7.013, 6.084], [6.718, 7.181, 6.93]]}}, "structure_relaxed_by_dft": {"cubic_cell_side_angstrom": 10.233, "positions_angstrom": {"N": [[0.351, 5.484, 9.16], [0.621, 8.054, 9.263], [0.584, 2.245, 2.675], [8.299, 5.115, 10.163], [2.911, 1.238, 2.334], [7.454, 5.197, 2.899], [5.699, 0.485, 5.003], [3.465, 9.676, 0.172], [3.49, 2.251, 9.807], [8.558, 1.463, 1.16], [1.978, 0.194, 7.7], [5.05, 6.556, 7.217], [5.322, 3.721, 8.175], [1.416, 0.327, 4.653]], "O": [[1.088, 5.934, 2.8], [6.251, 1.804, 2.448], [4.572, 9.4, 2.725], [6.656, 9.825, 0.95], [2.702, 6.434, 0.806], [2.528, 2.943, 4.536], [8.848, 3.5, 7.921], [0.194, 7.973, 4.171], [5.114, 3.288, 4.302], [7.655, 3.643, 5.062], [0.202, 9.14, 6.671], [8.008, 7.239, 8.309], [2.47, 7.735, 7.616], [6.706, 8.522, 3.634], [6.85, 9.006, 6.665], [8.919, 1.003, 8.724], [3.076, 5.282, 8.326], [8.389, 1.455, 3.873], [8.601, 7.726, 1.083], [3.533, 5.138, 3.246], [0.009, 2.987, 9.998], [5.99, 6.98, 1.096], [4.377, 8.277, 5.098], [10.06, 1.614, 6.47], [9.822, 9.934, 2.697], [9.632, 5.472, 4.702], [0.839, 0.78, 0.181], [2.19, 4.038, 1.296], [7.361, 1.476, 6.693], [5.104, 0.363, 7.781], [1.924, 6.447, 5.276], [6.175, 1.875, 10.011], [7.336, 6.237, 5.497], [2.039, 8.931, 2.51], [5.348, 4.095, 0.731], [3.851, 4.869, 5.895]], "Si": [[5.33, 9.257, 4.145], [8.768, 1.956, 7.395], [6.872, 1.199, 1.067], [1.245, 8.855, 7.908], [5.075, 3.08, 9.676], [1.86, 1.721, 3.669], [9.43, 1.291, 2.656], [8.031, 5.125, 4.498], [2.419, 5.423, 2.073], [3.73, 4.046, 4.459], [9.628, 1.436, 10.1], [0.82, 9.299, 3.523], [0.882, 0.381, 6.295], [3.259, 9.823, 1.861], [4.486, 4.931, 7.504], [0.635, 6.42, 4.285], [6.227, 0.254, 6.619], [9.438, 4.225, 9.278]], "Ta": [[6.789, 5.262, 1.197], [3.559, 0.517, 8.908], [1.954, 2.219, 0.937], [1.965, 6.463, 9.272], [9.183, 6.999, 9.685], [6.653, 2.146, 4.275]], "Ti": [[6.986, 8.306, 1.835], [3.516, 7.024, 6.077], [6.785, 7.209, 6.881]]}}, "run_times": ["a learned potential's quench at 7 K/ps in LAMMPS, 4 melts to a run, 4 runs (400 to 403 atoms): 3,385 to 4,172 s each on 4 vCPUs (AMD EPYC).", "a learned potential's quench of 6 small cells in LAMMPS (82 atoms): 286 s on 4 vCPUs (AMD EPYC).", "r²SCAN relaxation, 6 runs (77 to 82 atoms): 43 to 159 s each on 16 vCPUs (Intel Xeon).", "r²SCAN single point, 6 runs (77 to 82 atoms): 9 to 13 s each on 16 vCPUs (Intel Xeon).", "HSE06 single point, 6 runs (77 to 82 atoms): 20 to 73 s each on 16 vCPUs (Intel Xeon)."]}